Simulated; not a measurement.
{"material": "P6/mmm NbAu₂(10-10) on Cmc2₁ Ag₂GeS₃(100)", "family": "metals on semiconductors and insulators", "design": {"substrate": "Ag2GeS3", "film": "NbAu2", "fit": 1}, "method": "One abrupt interface between two stoichiometric slabs in vacuum, at 0 K, with the film strained to the substrate. Each crystal was relaxed beforehand in r²SCAN+rVV10 in VASP. The learned potential PET-MAD ranked its faces and endings, and with D3 chose the arrangement, and but for a ferromagnet set the film's thinning and inner displacements and each slab's far face, which DFT holds as they are. r²SCAN+rVV10 in our DFT code (PAW, 480 eV, dipole correction) relaxed up to 6 Å on each side of the interface, and the same atoms of each slab alone, for up to three pairs of endings. The values are those of the pair with the highest work of separation less what its two cuts cost in the potential. Band edges are those of the unstrained bulk crystals in HSE06, plus any spin–orbit shift from r²SCAN in VASP, lined up by the atoms' potentials in each slab's middle, and followed to the interface along any field there.", "check_against_measurements": {"summary": "The barriers were compared with published measurements on 249 pairs, whatever face was measured and with a pair's two barriers related by its measured gap, and were 0.45 eV off for electrons and 0.53 for holes (root mean square), with the largest misses on wide gaps. Their differences between two substrates under one metal beat predicting none, though for electrons only narrowly without the gaps of over 5 eV, but those between two metals on one substrate didn't: they were 0.44 eV off against 0.38, though 70% of those measured at 0.2 eV or more had the right sign. The works were compared with those of 62 pairs, mostly from liquid drops on ceramics or glass and then raised by 28% (the median by which the solid metals' calculated surface energies exceed their liquids' measured surface tensions), and were 0.76 J/m² too high on average, most of all on nitrides, SiC and diamond, and their differences were worse than predicting none (1.04 against 0.54 J/m²). The dipole is unchecked. Where two metals' barriers were calculated to differ by 0.65 eV or more, the measured difference was typically a third of that, so a ranking of metals is the calculation's, and may not hold in real contacts. The 25 electron barriers that were calculated at 0.6 eV or less, with 1.5 eV or more for holes, were 0.5 eV too low on average. About a fifth of the library was added after this comparison: most of its magnets, ordered alloys and semimetals, every crystal of over 24 atoms, and those with Pr, Nd or a noble gas. Eleven electron barriers with those metals, seven of them Cr's, were then 0.77 eV off, or 0.43 without Cr on BN, which was 2.2 eV too low. Three more were stopped unfinished.", "properties": {"electron barrier": {"bar": "missed, with an error in a change of substrate of 0.63 eV, against a bar of 0.40 and 1.31 for predicting no change", "least_change_taken_as_resolved": "0.65 eV"}, "hole barrier": {"bar": "missed, with an error in a change of substrate of 0.80 eV, against a bar of 0.40 and 1.71 for predicting no change", "least_change_taken_as_resolved": "0.8 eV"}}, "failed": {"a barrier's change between two metals on one substrate": "an error of 0.44 eV, against a bar of 0.40 and 0.38 for predicting no change", "work of separation": "an error in a change of 1.04 J/m², against a bar of 0.45 and 0.54 for predicting no change"}}, "known_limit": "Against measurements of liquid metals on crystals with a gap, this method's works of separation did worse than predicting no change. They are those of ideal, clean faces, and can be many times the measured ones, above all on diamond, SiC and nitrides. Where a line on other endings gives only their values, their warnings weren't printed. Such an ending may have a field, charge in its bands, next to no gap or rearranged atoms, as about half of those in a test of junctions did.", "warnings": ["Nothing tests whether the two crystals would react, or whether this interface could be grown. Other faces, endings or oxygen contents can give very different values."], "caution": "Some of these results are doubtful; see the notes after them.", "substrate": {"formula": "Ag2GeS3", "space_group": "Cmc2_1", "lattice_lengths_A": [11.71, 6.995, 6.43], "face": "(100)", "cells_in_the_ending": 1, "outer_planes_before_relaxing": "Ag₂S₂, Ge₂S₂ at 1.8 Å", "hse06_gap_eV": 1.62, "spin_orbit_coupling_included": true, "bare_ionisation_energy_eV": 6.19, "bare_electron_affinity_eV": 4.57}, "film": {"formula": "NbAu2", "space_group": "P6/mmm", "lattice_lengths_A": [4.65, 4.65, 2.733], "face": "(10-10)", "cells_in_the_ending": 1, "outer_planes_before_relaxing": "Nb, Au at 1.3 Å, Au at 2.7 Å", "bare_work_function_eV": 4.11}, "fit": "7 cells of NbAu₂(10-10) on 2 of Ag₂GeS₃(100), with [1-21-6] along [010], in 90.0 Å² and 159 atoms; the film is strained by +3.9% and −2.6% in the plane and −0.4% along its normal", "values": {"electron_barrier_eV": 0.61, "hole_barrier_eV": 1.01, "work_of_separation_J_per_m2": 2.63, "shortest_distance_across_A": 2.33, "interface_dipole_eV": -1.07}, "standard_errors": {}, "definitions": {"electron_barrier_eV": "The substrate's conduction edge less the Fermi level.", "hole_barrier_eV": "The Fermi level less the substrate's valence edge.", "work_of_separation_J_per_m2": "The energy to part the interface into two relaxed slabs, with the film still strained.", "shortest_distance_across_A": "The shortest distance between an atom of the substrate and one of the film.", "interface_dipole_eV": "How far joining raises the film's levels against the substrate's, from where a common vacuum level puts them."}, "search": ["the learned potential PET-MAD, with D3's dispersion, relaxed 30 placings of 3 pairs of endings, and has a work of separation of 2.63 J/m² for this one", "Ag₂GeS₃ ends, before relaxing and in one cell of its face, in Ag₂S₂, Ge₂S₂ at 1.8 Å", "NbAu₂ ends, before relaxing and in one cell of its face, in Nb, Au at 1.3 Å, Au at 2.7 Å"], "other_endings": ["in the same DFT with NbAu₂ ending in Au, Nb at 1.3 Å, Au at 2.7 Å, which ranks 0.96 J/m² behind: electron barrier 0.70 eV, hole barrier 0.92 eV, dipole +0.13 eV and work of separation 1.54 J/m²", "in the same DFT with NbAu₂ ending in Au, Au at 1.3 Å, Nb at 2.7 Å, which ranks 1.27 J/m² behind: electron barrier 0.58 eV, hole barrier 1.05 eV, dipole −0.85 eV and work of separation 1.36 J/m²"], "bonding": "shortest distance across 2.33 Å (Nb–S, the film's atom first); contacts within 1.17 times their covalent radii and 0.7 Å of both atoms' shortest: Nb–S 8.9 per nm² at 2.33–2.69 Å, Au–Ag 4.4 per nm² at 2.69–2.72 Å, Nb–Ge 1.1 per nm² at 2.87 Å, Nb–Ag 8.9 per nm² at 2.93–3.25 Å", "structure": {"cell_A": [[0.0, 6.995, 0.0], [-12.861, 0.0, 0.0], [0.0, 0.0, 48.0]], "symbols": "S S Ag Ag Ge Ge S S Ag Ag S S S S Ag Ag Ge Ge S S Ag Ag S S S S Ag Ag Ge Ge S S Ag Ag S S S S Ag Ag Ge Ge S S Ag Ag S S S S Ag Ag Ge Ge S S Ag Ag S S S S Ag Ag Ge Ge S S Ag Ag S S S S Ag Ag Ge Ge S S Ag Ag S S S S Ag Ag Ge Ge S S Ag Ag S S Au Au Nb Au Au Nb Au Au Nb Au Au Nb Au Au Nb Au Au Nb Au Au Nb Au Au Nb Au Au Nb Au Au Nb Au Au Nb Au Au Nb Au Au Nb Au Au Nb Au Au Nb Au Au Nb Au Au Nb Au Au Nb Au Au Nb Au Au Nb Au Au Nb", "substrate_atoms": 96, "positions_from_the_learned_potential_A": [[-5.7, 2.04, 7.24], [-2.49, 4.96, 7.23], [-3.41, 2.77, 7.88], [-0.21, 4.23, 7.88], [-3.01, 5.89, 9.11], [-6.22, 1.11, 9.12], [-5.33, 6.01, 9.18], [-2.12, 0.99, 9.19], [-12.85, 4.48, 10.97], [-3.21, 2.52, 10.96], [-2.47, 4.89, 10.98], [-5.69, 2.11, 10.98], [-5.72, 5.64, 13.15], [-2.5, 1.36, 13.15], [-3.22, 5.96, 13.2], [-0.01, 1.04, 13.2], [-3.03, 2.38, 15.0], [-6.25, 4.62, 15.0], [-5.37, 2.51, 15.0], [-2.15, 4.49, 15.0], [-0.01, 1.04, 16.8], [-3.22, 5.96, 16.8], [-2.5, 1.36, 16.84], [-5.72, 5.64, 16.84], [-5.72, 2.14, 19.01], [-2.5, 4.86, 19.01], [-3.22, 2.46, 19.05], [-0.01, 4.53, 19.05], [-3.03, 5.87, 20.85], [-6.25, 1.12, 20.85], [-5.37, 6.01, 20.85], [-2.15, 0.99, 20.85], [-0.01, 4.53, 22.65], [-3.22, 2.46, 22.65], [-2.5, 4.86, 22.7], [-5.72, 2.14, 22.7], [-6.11, 5.59, 25.47], [-2.6, 1.23, 24.85], [-3.79, 5.92, 24.72], [-0.22, 0.61, 24.58], [-2.99, 2.54, 26.55], [-6.43, 4.59, 27.48], [-5.26, 2.64, 26.66], [-2.09, 4.59, 26.34], [-11.99, 2.7, 28.74], [-2.24, 5.38, 28.73], [-1.87, 1.78, 28.43], [-4.38, 6.83, 28.32], [-12.13, 2.04, 7.24], [-8.92, 4.96, 7.23], [-9.84, 2.77, 7.88], [-6.64, 4.23, 7.88], [-9.44, 5.89, 9.11], [-12.65, 1.11, 9.12], [-11.76, 6.01, 9.18], [-8.55, 0.99, 9.19], [-6.42, 4.48, 10.97], [-9.64, 2.52, 10.96], [-8.9, 4.89, 10.98], [-12.12, 2.11, 10.98], [-12.15, 5.64, 13.15], [-8.93, 1.36, 13.15], [-9.65, 5.96, 13.2], [-6.44, 1.04, 13.2], [-9.46, 2.38, 15.0], [-12.68, 4.62, 15.0], [-11.8, 2.51, 15.0], [-8.59, 4.49, 15.0], [-6.44, 1.04, 16.8], [-9.65, 5.96, 16.8], [-8.93, 1.36, 16.84], [-12.15, 5.64, 16.84], [-12.15, 2.14, 19.01], [-8.93, 4.86, 19.01], [-9.65, 2.46, 19.05], [-6.44, 4.53, 19.05], [-9.46, 5.87, 20.85], [-12.68, 1.12, 20.85], [-11.8, 6.01, 20.85], [-8.59, 0.99, 20.85], [-6.44, 4.53, 22.65], [-9.65, 2.46, 22.65], [-8.93, 4.86, 22.7], [-12.15, 2.14, 22.7], [-11.94, 5.46, 24.81], [-8.71, 1.16, 24.64], [-9.48, 5.83, 25.01], [-6.17, 1.01, 24.94], [-9.57, 2.0, 26.43], [-12.51, 4.43, 26.68], [-11.78, 2.12, 26.25], [-8.74, 4.09, 26.69], [-6.22, 1.65, 28.75], [-9.85, 4.64, 28.77], [-8.95, 0.79, 28.32], [-12.12, 6.52, 28.5], [-7.88, 3.12, 40.77], [-9.73, 4.61, 39.44], [-6.97, 4.11, 38.17], [-9.73, 4.61, 36.76], [-11.57, 6.11, 35.51], [-8.83, 5.61, 34.14], [-7.9, 3.13, 32.85], [-9.73, 4.65, 31.45], [-7.0, 4.16, 30.21], [-6.05, 5.12, 40.77], [-7.89, 6.61, 39.44], [-5.14, 6.11, 38.17], [-7.89, 6.61, 36.76], [-9.73, 1.12, 35.51], [-6.98, 0.61, 34.12], [-6.05, 5.05, 32.84], [-7.87, 6.62, 31.31], [-5.23, 6.05, 30.35], [-9.72, 1.12, 40.77], [-11.57, 2.61, 39.44], [-8.81, 2.11, 38.17], [-11.57, 2.61, 36.76], [-0.55, 4.11, 35.51], [-10.66, 3.61, 34.12], [-9.68, 1.11, 32.83], [-11.56, 2.59, 31.42], [-8.77, 2.2, 30.33], [-0.54, 4.12, 40.77], [-2.38, 5.61, 39.44], [-12.49, 5.11, 38.17], [-2.38, 5.61, 36.76], [-4.22, 0.12, 35.51], [-1.49, 6.6, 34.13], [-0.54, 4.1, 32.87], [-2.38, 5.61, 31.42], [-12.5, 5.12, 30.38], [-11.56, 6.12, 40.77], [-0.54, 0.61, 39.44], [-10.65, 0.11, 38.17], [-0.55, 0.61, 36.76], [-2.38, 2.11, 35.51], [-12.49, 1.62, 34.14], [-11.58, 6.15, 32.84], [-0.58, 0.63, 31.42], [-10.6, 0.17, 30.26], [-2.37, 2.12, 40.77], [-4.22, 3.61, 39.44], [-1.46, 3.11, 38.17], [-4.22, 3.61, 36.76], [-6.06, 5.11, 35.51], [-3.31, 4.61, 34.13], [-2.47, 2.14, 32.84], [-4.22, 3.59, 31.15], [-1.49, 3.11, 30.43], [-4.21, 0.12, 40.77], [-6.05, 1.61, 39.44], [-3.3, 1.11, 38.17], [-6.06, 1.61, 36.76], [-7.9, 3.11, 35.51], [-5.15, 2.59, 34.14], [-4.25, 0.08, 32.84], [-6.06, 1.63, 31.43], [-3.3, 1.04, 30.28]], "relaxed_positions_A": [[-5.7, 2.04, 7.24], [-2.49, 4.96, 7.23], [-3.41, 2.77, 7.88], [-0.21, 4.23, 7.88], [-3.01, 5.89, 9.11], [-6.22, 1.11, 9.12], [-5.33, 6.01, 9.18], [-2.12, 0.99, 9.19], [-12.85, 4.48, 10.97], [-3.21, 2.52, 10.96], [-2.47, 4.89, 10.98], [-5.69, 2.11, 10.98], [-5.72, 5.64, 13.15], [-2.5, 1.36, 13.15], [-3.22, 5.96, 13.2], [-0.01, 1.04, 13.2], [-3.03, 2.38, 15.0], [-6.25, 4.62, 15.0], [-5.37, 2.51, 15.0], [-2.15, 4.49, 15.0], [-0.01, 1.04, 16.8], [-3.22, 5.96, 16.8], [-2.5, 1.36, 16.84], [-5.72, 5.64, 16.84], [-5.72, 2.14, 19.01], [-2.5, 4.86, 19.01], [-3.22, 2.46, 19.05], [-0.01, 4.53, 19.05], [-3.03, 5.87, 20.85], [-6.25, 1.12, 20.85], [-5.37, 6.01, 20.85], [-2.15, 0.99, 20.85], [-0.01, 4.53, 22.65], [-3.22, 2.46, 22.65], [-2.5, 4.86, 22.7], [-5.72, 2.14, 22.7], [-6.14, 5.55, 25.42], [-2.62, 1.24, 24.85], [-3.8, 5.92, 24.7], [-0.24, 0.6, 24.57], [-3.02, 2.54, 26.56], [-6.43, 4.56, 27.43], [-5.3, 2.6, 26.67], [-2.19, 4.6, 26.33], [-11.95, 2.61, 28.78], [-2.29, 5.39, 28.74], [-1.86, 1.76, 28.39], [-4.4, 6.84, 28.3], [-12.13, 2.04, 7.24], [-8.92, 4.96, 7.23], [-9.84, 2.77, 7.88], [-6.64, 4.23, 7.88], [-9.44, 5.89, 9.11], [-12.65, 1.11, 9.12], [-11.76, 6.01, 9.18], [-8.55, 0.99, 9.19], [-6.42, 4.48, 10.97], [-9.64, 2.52, 10.96], [-8.9, 4.89, 10.98], [-12.12, 2.11, 10.98], [-12.15, 5.64, 13.15], [-8.93, 1.36, 13.15], [-9.65, 5.96, 13.2], [-6.44, 1.04, 13.2], [-9.46, 2.38, 15.0], [-12.68, 4.62, 15.0], [-11.8, 2.51, 15.0], [-8.59, 4.49, 15.0], [-6.44, 1.04, 16.8], [-9.65, 5.96, 16.8], [-8.93, 1.36, 16.84], [-12.15, 5.64, 16.84], [-12.15, 2.14, 19.01], [-8.93, 4.86, 19.01], [-9.65, 2.46, 19.05], [-6.44, 4.53, 19.05], [-9.46, 5.87, 20.85], [-12.68, 1.12, 20.85], [-11.8, 6.01, 20.85], [-8.59, 0.99, 20.85], [-6.44, 4.53, 22.65], [-9.65, 2.46, 22.65], [-8.93, 4.86, 22.7], [-12.15, 2.14, 22.7], [-12.0, 5.42, 24.84], [-8.68, 1.19, 24.65], [-9.57, 5.9, 24.96], [-6.12, 0.97, 24.91], [-9.56, 2.05, 26.42], [-12.59, 4.37, 26.71], [-11.76, 2.03, 26.28], [-8.79, 4.17, 26.67], [-6.27, 1.57, 28.76], [-9.86, 4.69, 28.78], [-8.92, 0.85, 28.3], [-11.92, 6.41, 28.39], [-7.88, 3.14, 40.8], [-9.72, 4.63, 39.47], [-6.97, 4.13, 38.2], [-9.73, 4.63, 36.79], [-11.57, 6.13, 35.54], [-8.82, 5.63, 34.15], [-7.89, 3.14, 32.87], [-9.71, 4.66, 31.46], [-6.99, 4.17, 30.21], [-6.04, 5.14, 40.8], [-7.89, 6.63, 39.47], [-5.13, 6.13, 38.2], [-7.89, 6.63, 36.79], [-9.73, 1.13, 35.54], [-6.97, 0.63, 34.13], [-6.05, 5.09, 32.86], [-7.87, 6.64, 31.35], [-5.22, 6.06, 30.34], [-9.72, 1.14, 40.8], [-11.56, 2.63, 39.47], [-8.81, 2.13, 38.2], [-11.57, 2.63, 36.79], [-0.54, 4.13, 35.54], [-10.64, 3.63, 34.13], [-9.7, 1.14, 32.84], [-11.57, 2.64, 31.46], [-8.74, 2.22, 30.32], [-0.53, 4.14, 40.8], [-2.38, 5.63, 39.47], [-12.48, 5.13, 38.2], [-2.38, 5.63, 36.79], [-4.22, 0.13, 35.54], [-1.47, 6.63, 34.15], [-0.55, 4.13, 32.89], [-2.37, 5.63, 31.45], [-12.48, 5.17, 30.38], [-11.56, 6.13, 40.8], [-0.54, 0.63, 39.47], [-10.65, 0.13, 38.2], [-0.54, 0.63, 36.79], [-2.38, 2.13, 35.54], [-12.48, 1.63, 34.16], [-11.56, 6.16, 32.87], [-0.55, 0.65, 31.44], [-10.63, 0.2, 30.27], [-2.37, 2.14, 40.8], [-4.21, 3.63, 39.47], [-1.46, 3.13, 38.2], [-4.22, 3.63, 36.79], [-6.05, 5.13, 35.54], [-3.31, 4.63, 34.14], [-2.44, 2.13, 32.86], [-4.21, 3.62, 31.26], [-1.51, 3.12, 30.41], [-4.21, 0.14, 40.8], [-6.05, 1.63, 39.47], [-3.3, 1.13, 38.2], [-6.05, 1.63, 36.79], [-7.89, 3.13, 35.54], [-5.13, 2.62, 34.14], [-4.24, 0.11, 32.86], [-6.05, 1.65, 31.45], [-3.27, 1.1, 30.29]], "largest_force_eV_per_A": 0.067}, "notes_on_the_results": {"warnings": ["The interface has rearranged, moving an atom of Ag in Ag₂GeS₃ by 1.8 Å. The work includes that, and another search could end elsewhere."]}, "run_times": ["structure search with the learned potential PET-MAD and D3 (159 atoms): 322 s on 16 vCPUs (AMD EPYC).", "r²SCAN+rVV10 potentials and edges of a bulk crystal in our DFT code (12 atoms): 7 s on 16 vCPUs (AMD EPYC).", "HSE06 band edges of a bulk crystal in our DFT code (12 atoms): 14 s on 16 vCPUs (AMD EPYC).", "r²SCAN+rVV10 relaxation of a slab in our DFT code, 7 runs (63 to 159 atoms): 37 to 486 s each on 16 vCPUs (AMD EPYC, Intel Xeon).", "r²SCAN+rVV10 single point of a slab in our DFT code, 3 runs (159 atoms): 258 to 1,103 s each on 60 vCPUs (AMD EPYC, Intel Xeon).", "r²SCAN+rVV10 single point of a slab in our DFT code, 4 runs (63 to 96 atoms): 37 to 120 s each on 16 vCPUs (AMD EPYC)."]}